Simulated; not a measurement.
{"series": "Local modes of O_Se–v_Se in bulk 2H-WSe₂, by charge", "what_changes": "the charge", "about": "These values are gathered from the members' own records, and the series may have further members that aren't given here. A pair of members is compared in the methods that have both. The methods disagree on it if two put it in opposite orders, each by more than any stated margin, and it's otherwise too close to tell if one is within that margin. Signs are counted likewise. A percentage is null where the mean size is within the margin. Agreement between methods doesn't show that they're right.", "quantities": [{"quantity": "the harmonic wavenumber of the highest local vibrational mode of the defect's light atoms and their neighbours, in cm⁻¹", "methods_and_checks": ["Plane-wave PAW DFT in VASP, by finite displacements, in cells of 64 to 224 sites. Each method relaxes the defect itself, on one fixed lattice. A mode counts as local only outside the host's phonon bands, so a defect with none may still vibrate faster than one whose mode lies in a gap between them. Another method's value is for the mode that is highest in r²SCAN, though it may not be that method's own highest. It's r²SCAN's value times their ratio, which may be from a smaller cell or fewer k-points. A small v is a vacancy. For modes of heavier atoms, r²SCAN passed a check against 45 measured lines in semiconductors, with none in an oxide. It found no mode for one. Its harmonic values of the rest were 2.0% off on average and 9% at worst, and its changes between defects in one host were 8% off, with the right sign in 269 of the 270 that were over 3%. HSE06 was about 2% off, and PBEsol and RPBE 3 to 4% too low."], "members": [{"member": "-1", "note": "In r²SCAN it lies 81% above the host's phonon bands. The light atom with the largest share is O (93%), which is nearest to W at 2.04 Å and W at 2.05 Å.", "r²SCAN": 565.0, "HSE06": 573.0, "PBEsol": 554.0, "RPBE": 545.0}, {"member": "0", "note": "In r²SCAN it lies 82% above the host's phonon bands. The light atom with the largest share is O (93%), which is nearest to W at 2.05 Å and W at 2.05 Å.", "r²SCAN": 570.0, "HSE06": 581.0, "PBEsol": 556.0, "RPBE": 549.0}], "agreement": {"margin": 10.0, "all methods": {"on_each_member's_sign": {"agree": 2, "disagree": 0}, "on_each_pair's_order": {"agree": 0, "disagree": 0, "too_close_to_tell": 1}}, "HSE06 against r²SCAN": {"on_each_member's_sign": {"agree": 2, "disagree": 0}, "on_each_pair's_order": {"agree": 0, "disagree": 0, "too_close_to_tell": 1}, "mean_difference": 9.5, "mean_absolute_difference_as_percent_of_the_mean_size": 1.7, "mean_absolute_difference_in_changes_between_members_as_percent_of_their_mean_size": null}, "PBEsol against r²SCAN": {"on_each_member's_sign": {"agree": 2, "disagree": 0}, "on_each_pair's_order": {"agree": 0, "disagree": 0, "too_close_to_tell": 1}, "mean_difference": -12.5, "mean_absolute_difference_as_percent_of_the_mean_size": 2.2, "mean_absolute_difference_in_changes_between_members_as_percent_of_their_mean_size": null}, "RPBE against r²SCAN": {"on_each_member's_sign": {"agree": 2, "disagree": 0}, "on_each_pair's_order": {"agree": 0, "disagree": 0, "too_close_to_tell": 1}, "mean_difference": -20.5, "mean_absolute_difference_as_percent_of_the_mean_size": 3.6, "mean_absolute_difference_in_changes_between_members_as_percent_of_their_mean_size": null}}}]}